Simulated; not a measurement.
{"series": "The 180° wall on (100), with the tetragonal pattern reversed and the polar layers in register, moving so that the threefold oxygens pass through the cations' plane, into the next tetrahedron along c, in HfO₂, on its own relaxed lattice, with a defect at (0, 0, 0) and (0.25, −0.25, −0.25) of the non-polar parent's cell, in a supercell of 192 sites", "what_changes": "the defect", "about": "These values are gathered from the members' own records, and the series may have further members that aren't given here. A pair of members is compared in the methods that have both. The methods disagree on it if two put it in opposite orders, each by more than any stated margin, and it's otherwise too close to tell if one is within that margin. Signs are counted likewise. A percentage is null where the mean size is within the margin. Agreement between methods doesn't show that they're right.", "quantities": [{"quantity": "the defect's binding energy to the wall, in eV", "methods_and_checks": ["Plane-wave PAW DFT at 0 K in the DFT code. The structures are r²SCAN+rVV10's, and the other methods are single points on those, scaled to their own lattices. No measured binding energy was found. In cells of 1.5 to 2.25 times the area, those of 54 cases in wurtzites changed on average by 7% of their mean size (one more took another form), three in PbTiO₃ by 27% and nine in HfO₂ by 23%."], "members": [{"member": "La in place of Hf paired with a vacancy of O, with a charge of +1", "note": "From 2 of its places all or part of the flat wall leant or moved, as it relaxed or in the search for lower forms. At its lowest place the wall is partway through a step. Holding it there costs more for a larger area, so the binding depends on the defects' spacing.", "r²SCAN+rVV10": 0.908, "r²SCAN": 0.956, "PBEsol": 0.89, "LDA": 0.871, "HSE06": 1.021}, {"member": "Y in place of Hf paired with a vacancy of O, with a charge of +1", "note": "In 1 of the 7 relaxed structures, which are marked below, a host atom lies over 1 Å from its place in the clean cell, so the defect has changed its form there. Any value that rests on them includes that change, which in so narrow a cell can take in a whole layer of oxygen. Such a layer can be half reversed, so the wall's stated distances are then only nominal, a lower form at one place may have been refused as another's, and one step's barrier isn't like for like with other defects'. At 3 of its places the flat wall was no minimum, and all or part of it moved with no barrier. At its lowest place the wall is partway through a step. Holding it there costs more for a larger area, so the binding depends on the defects' spacing.", "r²SCAN+rVV10": 0.961, "r²SCAN": 1.008, "PBEsol": 0.924, "LDA": 0.901, "HSE06": 1.052}], "agreement": {"margin": 0.02, "all methods": {"on_each_member's_sign": {"agree": 2, "disagree": 0}, "on_each_pair's_order": {"agree": 1, "disagree": 0}}, "r²SCAN against r²SCAN+rVV10": {"on_each_member's_sign": {"agree": 2, "disagree": 0}, "on_each_pair's_order": {"agree": 1, "disagree": 0}, "mean_difference": 0.0475, "mean_absolute_difference_as_percent_of_the_mean_size": 5.1, "mean_absolute_difference_in_changes_between_members_as_percent_of_their_mean_size": 1.9}, "PBEsol against r²SCAN+rVV10": {"on_each_member's_sign": {"agree": 2, "disagree": 0}, "on_each_pair's_order": {"agree": 1, "disagree": 0}, "mean_difference": -0.0275, "mean_absolute_difference_as_percent_of_the_mean_size": 2.9, "mean_absolute_difference_in_changes_between_members_as_percent_of_their_mean_size": 35.8}, "LDA against r²SCAN+rVV10": {"on_each_member's_sign": {"agree": 2, "disagree": 0}, "on_each_pair's_order": {"agree": 1, "disagree": 0}, "mean_difference": -0.0485, "mean_absolute_difference_as_percent_of_the_mean_size": 5.2, "mean_absolute_difference_in_changes_between_members_as_percent_of_their_mean_size": 43.4}, "HSE06 against r²SCAN+rVV10": {"on_each_member's_sign": {"agree": 2, "disagree": 0}, "on_each_pair's_order": {"agree": 1, "disagree": 0}, "mean_difference": 0.102, "mean_absolute_difference_as_percent_of_the_mean_size": 10.9, "mean_absolute_difference_in_changes_between_members_as_percent_of_their_mean_size": 41.5}}}, {"quantity": "the highest climb to pass the defect, in the harder direction, less the clean wall's barrier, in eV", "methods_and_checks": ["Plane-wave PAW DFT at 0 K in the DFT code. The structures are r²SCAN+rVV10's, and the other methods are single points on those, scaled to their own lattices. These barriers are for a periodic cell, and none has been checked against a measurement. In AlN eight defects' effects on one changed by 100% of their mean size, on average, in a cell of twice the area."], "members": [{"member": "La in place of Hf paired with a vacancy of O, with a charge of +1", "note": "From 2 of its places all or part of the flat wall leant or moved, as it relaxed or in the search for lower forms. At its lowest place the wall is partway through a step. Holding it there costs more for a larger area, so the binding depends on the defects' spacing. Switching carries one part of the defect along, and a wall that leaves it behind wasn't calculated.", "r²SCAN+rVV10": 1.32, "r²SCAN": 1.313, "PBEsol": 1.213, "LDA": 1.238, "HSE06": 1.32}, {"member": "Y in place of Hf paired with a vacancy of O, with a charge of +1", "note": "In 1 of the 7 relaxed structures, which are marked below, a host atom lies over 1 Å from its place in the clean cell, so the defect has changed its form there. Any value that rests on them includes that change, which in so narrow a cell can take in a whole layer of oxygen. Such a layer can be half reversed, so the wall's stated distances are then only nominal, a lower form at one place may have been refused as another's, and one step's barrier isn't like for like with other defects'. At 3 of its places the flat wall was no minimum, and all or part of it moved with no barrier. At its lowest place the wall is partway through a step. Holding it there costs more for a larger area, so the binding depends on the defects' spacing. Switching carries one part of the defect along, and a wall that leaves it behind wasn't calculated.", "r²SCAN+rVV10": 1.238, "r²SCAN": 1.241, "PBEsol": 1.152, "LDA": 1.161, "HSE06": 1.281}], "agreement": {"margin": 0.02, "all methods": {"on_each_member's_sign": {"agree": 2, "disagree": 0}, "on_each_pair's_order": {"agree": 1, "disagree": 0}}, "r²SCAN against r²SCAN+rVV10": {"on_each_member's_sign": {"agree": 2, "disagree": 0}, "on_each_pair's_order": {"agree": 1, "disagree": 0}, "mean_difference": -0.002, "mean_absolute_difference_as_percent_of_the_mean_size": 0.4, "mean_absolute_difference_in_changes_between_members_as_percent_of_their_mean_size": 12.2}, "PBEsol against r²SCAN+rVV10": {"on_each_member's_sign": {"agree": 2, "disagree": 0}, "on_each_pair's_order": {"agree": 1, "disagree": 0}, "mean_difference": -0.0965, "mean_absolute_difference_as_percent_of_the_mean_size": 7.5, "mean_absolute_difference_in_changes_between_members_as_percent_of_their_mean_size": 25.6}, "LDA against r²SCAN+rVV10": {"on_each_member's_sign": {"agree": 2, "disagree": 0}, "on_each_pair's_order": {"agree": 1, "disagree": 0}, "mean_difference": -0.0795, "mean_absolute_difference_as_percent_of_the_mean_size": 6.2, "mean_absolute_difference_in_changes_between_members_as_percent_of_their_mean_size": 6.1}, "HSE06 against r²SCAN+rVV10": {"on_each_member's_sign": {"agree": 2, "disagree": 0}, "on_each_pair's_order": {"agree": 1, "disagree": 0}, "mean_difference": 0.0215, "mean_absolute_difference_as_percent_of_the_mean_size": 1.7, "mean_absolute_difference_in_changes_between_members_as_percent_of_their_mean_size": 52.4}}}]}